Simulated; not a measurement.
{"formula": "GeAsTe3", "space_group": "P-31m", "property": "pair of antisites", "of": {"defect": "As and Te on each other's sites", "charge": 0}, "method": {"name": "r²SCAN+rVV10 supercell, relaxed in a fixed cell", "program": "dft", "known_error": "It wasn't checked against measurement; in our tests larger cells changed it by up to 0.52 eV, and may change it by more where the two atoms aren't neighbours or leave their sites."}, "notes": ["Two nearby atoms of unlike elements, from among As, Ge and Te, were exchanged in a supercell of 60 atoms that repeats every 12.2 Å, and all atoms were relaxed in the fixed cell.", "Only the neutral defect was calculated, though in a crystal with a gap a charged one may cost less.", "The values leave out spin–orbit coupling."], "caution": "The crystal's structure or ground state is in some doubt; see the notes after the results.", "structure": {"cell": {"a": 7.033, "c": 7.112}, "sites": [["Ge", "2e", 0, 0, 0.1668], ["As", "2c", "1/3", "2/3", 0], ["Te", "6k", 0.355, 0, 0.2624]], "relaxed_in": "r²SCAN+rVV10", "starting_structure": "a guess, made by putting other elements into another crystal's structure, and relaxing or resizing it with learned potentials"}, "values": {"energy_to_exchange_two_nearby_atoms_eV": 0.53}, "ground_state": {"method": "r²SCAN+rVV10", "program": "dft", "energy_above_hull_meV_per_atom": 15, "magnetic_order": "none"}, "notes_on_the_results": {"notes": ["The cheapest pair is As–Te (2.94 Å), whose exchange takes 0.53 eV.", "The mean distance to the atoms that were nearest to each site goes from 2.94 to 3.06 Å with Te on As's site (1 As and 5 Te, which end at 2.73 to 3.33 Å) and from 2.59 to 2.45 Å with As on Te's site (1 Ge). Those atoms are each site's nearest before the swap, and needn't be so afterwards.", "The crystal's gap in r²SCAN+rVV10 is 0.42 eV, and the swap leaves no level deep in it, and no free electrons or holes.", "A learned potential (PET-OMat) gave DFT its first guesses, and found no other low minimum by pushing the atoms around this pair, leaving aside any in which it goes back. Also relaxed: As–Ge (4.23 Å) from a pushed guess, 0.03 eV higher; As–Ge (4.23 Å) from its first guess, 0.06 eV higher. A further pair was relaxed only with that potential, which can't rule out Ge–Te (2.59 Å).", "The remaining notes are on the crystal's structure and ground state.", "In r²SCAN+rVV10, a gap as narrow as this crystal's is often half the real one, or less."]}, "run_times": {"this_property": ["The learned potential PET-OMat, relaxations of a supercell with an antisite pair (60 atoms, 3 defect positions): 48 s on 16 vCPUs (AMD EPYC).", "r²SCAN+rVV10 relaxation in a fixed cell, 4 runs (60 atoms, 9 k-points): from 39 s to 99 s (both of those: 6 steps) on 16 vCPUs, summing to 4.8 min.", "r²SCAN+rVV10 single point, 9 runs (60 atoms): from 43 s to 2.6 min (both of those: 9 k-points, spin-polarised) on 16 vCPUs, summing to 15 min.", "r²SCAN+rVV10 single point, 2 runs (10 atoms): 22 s (162 k-points) and 29 s (54 k-points) on 4 vCPUs (Intel Xeon).", "Together these used 5.5 vCPU-hours.", "Its runs, timed or not, include those on the perfect crystal."]}}